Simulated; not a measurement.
{"formula": "Ra3GaN3", "space_group": "P6_3/m", "property": "band gap", "method": {"name": "HSE06, without phonons or spin–orbit coupling, but for the values that name the coupling", "program": "dft", "known_error": "In our tests on 27 semiconductors to which it gave under 1 eV, HSE06 missed the measured gap by 0.2 eV on average."}, "notes": ["The change that spin–orbit coupling makes to the gap is from HSE06 made self-consistent with it.", "The remaining notes are on the crystal's structure and ground state.", "Nearly all the compounds of Ra from which the hull is built are copies of like elements' compounds, so a missing competing phase is likelier than usual."], "caution": "The crystal's structure or ground state is in some doubt; see the notes after the results.", "values": {"band_gap_eV": 0.46, "gap_type": "indirect", "valence_top_at": "K", "conduction_bottom_at": "Γ", "least_direct_gap_eV": 0.57, "least_direct_gap_at": "Γ", "band_gap_with_spin_orbit_eV": 0.47, "least_direct_gap_with_spin_orbit_eV": 0.57}, "structure": {"cell": {"a": 8.234, "c": 5.846}, "sites": [["Ra", "6h", 0.3593, 0.0675, 0.25], ["Ga", "2c", "1/3", "2/3", 0.25], ["N", "6h", 0.1119, 0.6854, 0.25]], "relaxed_in": "r²SCAN+rVV10", "starting_structure": "a guess, made by putting other elements into another crystal's structure, with its cell estimated from like compounds, by learned potentials and a fit to DFT's volumes"}, "ground_state": {"method": "r²SCAN+rVV10", "program": "dft", "energy_above_hull_meV_per_atom": 0, "band_gap_eV": 0.0, "band_gap_with_spin_orbit_eV": 0.0, "magnetic_order": "none"}, "notes_on_the_results": {"notes": ["The remaining notes are on the crystal's structure and ground state.", "The ground state's bands, in r²SCAN+rVV10, touch or overlap only slightly, and that functional can close a real gap.", "Spin–orbit coupling takes the ground state's density of states at the Fermi level from 0.02 to 0.00 per eV per atom."]}, "run_times": {"this_property": ["HSE06 single point with band energies, 4 runs (14 atoms, bands at 3 k-points): from 19 s (3×3×3 k-mesh) to 48 s (45 k-points) on 32 vCPUs, summing to 2.3 min.", "HSE06+SOC single point (14 atoms, 3×3×3 k-mesh): 8.4 min on 32 vCPUs (Intel Xeon).", "HSE06+SOC single point with band energies (14 atoms, 3×3×3 k-mesh, bands at 3 k-points): 53 min on 32 vCPUs (Intel Xeon).", "Together these used 34 vCPU-hours."]}}